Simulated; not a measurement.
{"formula": "Ca2Nb2O7", "space_group": "P-1", "property": "elastic stiffness", "method": {"name": "r²SCAN, from the stresses under strains of about 1% with the atoms relaxed, at 0 K", "program": "dft", "known_error": "In our tests of r²SCAN on semiconductors and insulators without moments, the bulk modulus was typically 6% from the measured one (167 crystals), and the shear modulus 4%, mostly too high (57)."}, "notes": ["The constants are the independent ones, in Voigt's notation, with x along a and y in the plane of a and b.", "The first three moduli are a polycrystal's, as Hill's means of Reuss's and Voigt's bounds, and they give the sound speeds and the Debye temperature. The hydrostatic bulk modulus is a single crystal's, in the limit of zero pressure. The minimum conductivity is Cahill's estimate of what vibrations alone would carry in the same solid fully disordered, at high temperature, and isn't the crystal's.", "An elastically stable crystal can still have unstable vibrations.", "The remaining notes are on the crystal's structure and ground state.", "In a wide-gap oxide of Ti, V, Nb, Ta, Mo or W, the gap in r²SCAN is typically 0 to 15% below the measured edge of absorption, by our tests."], "structure": {"cell": {"a": 6.922, "b": 7.282, "c": 7.302, "alpha": 82.17, "beta": 80, "gamma": 64.12}, "sites": [["Ca", "2i", 0.2417, 0.3467, 0.3411], ["Ca", "2i", 0.252, 0.743, 0.9678], ["Nb", "2i", 0.2342, 0.8429, 0.453], ["Nb", "2i", 0.2898, 0.2426, 0.839], ["O", "2i", 0.0494, 0.14, 0.4248], ["O", "2i", 0.1325, 0.1065, 0.9638], ["O", "2i", 0.1338, 0.4245, 0.6647], ["O", "2i", 0.2769, 0.6627, 0.2838], ["O", "2i", 0.3421, 0.3789, 0.0114], ["O", "2i", 0.3853, 0.7445, 0.6529], ["O", "2i", 0.4521, 0.9438, 0.2898]], "relaxed_in": "r²SCAN", "starting_structure": "a guess, made by putting other elements into another crystal's structure, and relaxing or resizing it with learned potentials"}, "values": {"bulk_modulus_GPa": 85.4, "shear_modulus_GPa": 33.9, "young_modulus_GPa": 89.7, "poisson_ratio": 0.32, "elastically_stable": true, "elastic_constants_GPa": {"C11": 151, "C12": 68.3, "C13": 62.7, "C22": 121, "C23": 44.8, "C33": 162, "C44": 24.2, "C55": 28.4, "C66": 47.0, "C14": 6.7, "C15": -11.7, "C16": -13.2, "C24": -6.4, "C25": -7.1, "C26": 7.6, "C34": 10.0, "C35": -4.4, "C36": -0.7, "C45": -6.6, "C46": -3.3, "C56": 1.2}, "density_g_per_cm3": 3.86, "hydrostatic_bulk_modulus_GPa": 83.5, "bulk_modulus_bounds_GPa": [83.5, 87.3], "shear_modulus_bounds_GPa": [30.6, 37.1], "universal_anisotropy_index": 1.1, "bulk_over_shear_modulus": 2.52, "young_moduli_along_x_y_z_GPa": [94.7, 80.3, 128], "linear_compressibilities_along_x_y_z_per_TPa": [2.86, 5.47, 3.65], "longitudinal_sound_speed_km_per_s": 5.82, "transverse_sound_speed_km_per_s": 2.96, "mean_sound_speed_km_per_s": 3.32, "debye_temperature_K": 403, "minimum_lattice_thermal_conductivity_W_per_m_K": 1.1}, "measured": ["Measured on Ca2Nb2O7 (P21): density 4.39 g/cm³.", "Measured on Ca2Nb2O7 (phase not stated): density 4.39 g/cm³."], "ground_state": {"method": "r²SCAN", "program": "dft", "energy_above_hull_meV_per_atom": 62, "magnetic_order": "none"}, "notes_on_the_results": {"notes": ["The remaining notes are on the crystal's structure and ground state.", "The crystal lies 62 meV per atom above another structure of this formula, in space group Pna2_1."]}, "run_times": {"this_property": ["r²SCAN relaxation in a fixed cell for the elastic constants, 13 runs (22 atoms, 64 k-points): from 15 s (3 steps) to 25 s (5 steps) on 16 vCPUs, summing to 4.7 min."]}}